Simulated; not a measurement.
{"property": "ideal tensile strength", "host": "AlP", "host_structure": "zinc-blende", "load": "tension along [1 0 0]", "series": ["Ideal strengths of zinc-blende AlP", "The ideal strength of zinc-blende crystals in tension along [1 0 0]"], "definition": "The crystal is stretched along [1 0 0], which is z, with its atoms and the other five stresses relaxed. The x axis is along [0 1 0]. The ideal strength is the first peak of the true stress against the engineering strain, along a path that keeps the cell's periodicity and the symmetry that the load leaves. It is an upper bound for a crystal with no defects, and real ones usually fail far below it.", "method": "r²SCAN, PBEsol and RPBE each relaxed the crystal and followed its own path, in VASP 6.6.1 (a patched build), in a cell of 2 atoms with 5,832 k-points and Gaussian smearing of 0.1 eV. All values are from plane waves to 600 eV and the PAW datasets Al and P_h. Stresses were corrected for the basis's Pulay stress. An optimiser of ours relaxed whatever the load's symmetry leaves free, until what was left should change the stress by about 1% or 0.02 GPa, though a point, even the peak, can be some 6% high where the crystal is about to give way. The highest point was then nudged, within that symmetry, and relaxed again more tightly. A fall of under 2% or 0.03 GPa isn't counted as a peak. The peak is the highest calculated point, so its strain can be off by half a step, and its stress can be about 2% low. HSE06 is a single point at r²SCAN's peak, on 125 k-points. Its stress is the slope of its energy along that path, with r²SCAN's change to the finer mesh added, so it only estimates its own peak. The runs had no spin, and at the highest stress a start from parallel moments found no lower state. r²SCAN's path was tested near its highest stress, and further back if it was unstable there. The test took the phonons by finite displacements (Phonopy), at the 16 wavevectors of a supercell of 32 atoms with 64 k-points, and long waves in every direction from the elastic constants under that stress. It misses instabilities at other wavevectors, and any that has healed by that strain. Wavevectors are in the conventional cell's reciprocal vectors. Gaps are those on the k-mesh. There is no spin–orbit coupling, zero-point motion or temperature.", "known_errors": "On the cases calculated so far, the main method missed its check against published measurements, most of them taken from abstracts or at second hand: the limit in tension should be at least the strength of the best whiskers, nanowires and sheets, and was 2.4 times that at the median of 31 axes. But it was over 10% below in 5, mostly fcc metals along [1 1 0], whose measurements are themselves doubtful. Over all, the order was right in 84% of the pairs whose measurements differ by over 30%. In a sample of cases, a finer k-mesh with less smearing moved most peaks by under 1%, but several metals' by up to 7%. Where a curve pauses, the mesh can also decide whether that pause counts as the first peak, and so change the value severalfold. Single points in a second code, our DFT code, on the same structures gave most peak stresses within 2%, and all over 1 GPa within 6%. Where PBEsol's peak was estimated in the same way as HSE06's, as a test, it missed that functional's own by 1% at the median, but by over 10% in a few cases.", "doubts": ["Some of these results are doubtful; see the notes after them."], "peak_stress_GPa": {"r2SCAN": 34.6, "PBEsol": 29.9, "RPBE": 29.1, "HSE06": 34.5}, "agreement": "The methods span 5.5 GPa, or 17% of their mean size.", "strain_at_the_peak_percent": {"r2SCAN": 37.5, "PBEsol": 32.5, "RPBE": 35.0}, "how_the_path_ends": {"r2SCAN, PBEsol and RPBE": "The stress passes through a smooth peak."}, "earlier_instability": "In r²SCAN the path becomes unstable at about 30.9% strain and 33.2 GPa, which is 96% of its highest stress, by a soft phonon at q = (0, 1, 0). Beyond that the crystal would leave this path. It may fail there, or turn into a less symmetric form that carries more, which wasn't followed.", "peak_stress_over_modulus_under_this_load_r2SCAN": 0.369, "unstrained_crystal": {"space_group": "F-43m (216)", "conventional_cell_to_which_the_indices_refer": {"r2SCAN": {"a_ang": 5.474}, "PBEsol": {"a_ang": 5.472}, "RPBE": {"a_ang": 5.54}}, "modulus_under_this_load_from_the_elastic_constants_r2SCAN_GPa": 94, "the_same_from_a_parabola_through_the_path's_first_three_points_r2SCAN_GPa": 94, "structure_r2SCAN": {"cell_ang": [[2.737, 2.737, 0.0], [0.0, 2.737, 2.737], [2.737, 0.0, 2.737]], "atoms_ang": ["Al 0.000 0.000 0.000", "P 1.369 1.369 1.369"]}}, "path_r2SCAN": {"columns": ["strain_percent", "stress_GPa", "energy_meV_per_atom", "volume_change_percent", "strain_along_x_percent", "strain_along_y_percent", "the_Al–P_bond_that_stretches_most_ang", "gap_eV"], "rows": ["0.0 | 0.0 | 0.0 | 0.0 | 0.0 | 0.0 | 2.37 | 1.92", "1.0 | 0.96 | 0.6 | 0.3 | -0.3 | -0.3 | 2.373 | 1.88", "2.5 | 2.48 | 3.9 | 0.9 | -0.8 | -0.8 | 2.378 | 1.82", "5.0 | 5.18 | 15.9 | 1.8 | -1.5 | -1.5 | 2.387 | 1.73", "7.5 | 8.08 | 36.3 | 2.9 | -2.2 | -2.2 | 2.398 | 1.64", "10.0 | 11.1 | 65.5 | 4.0 | -2.8 | -2.8 | 2.41 | 1.54", "12.5 | 14.2 | 103.7 | 5.2 | -3.3 | -3.3 | 2.423 | 1.44", "15.0 | 17.3 | 150.8 | 6.6 | -3.7 | -3.7 | 2.439 | 1.34", "17.5 | 20.4 | 206.6 | 8.0 | -4.1 | -4.1 | 2.455 | 1.24", "20.0 | 23.4 | 270.8 | 9.6 | -4.4 | -4.4 | 2.474 | 1.14", "22.5 | 26.1 | 343.1 | 11.4 | -4.7 | -4.7 | 2.493 | 0.89", "25.0 | 28.7 | 422.8 | 13.2 | -4.8 | -4.8 | 2.514 | 0.61", "27.5 | 30.9 | 509.2 | 15.2 | -4.9 | -4.9 | 2.536 | 0.34", "30.0 | 32.8 | 601.3 | 17.2 | -5.0 | -5.0 | 2.558 | 0.08", "32.5 | 34.0 | 697.8 | 19.4 | -5.1 | -5.1 | 2.581 | 0.0", "35.0 | 34.5 | 796.5 | 21.2 | -5.3 | -5.3 | 2.603 | 0.0", "37.5 | 34.6 | 895.1 | 21.5 | -6.0 | -6.0 | 2.618 | 0.0", "40.0 | 33.7 | 990.8 | 21.2 | -7.0 | -7.0 | 2.629 | 0.0"]}, "tests_of_stability_r2SCAN": {"columns": ["strain_percent", "lowest_phonon", "stiffness_of_the_softest_long_wave_GPa"], "rows": ["20.0 | 3.25 THz at q = (0, 0.5, -0.5) | 9.1", "27.5 | 2.88 THz at q = (0, 0.5, -0.5) | 3.7", "30.0 | 2.10 THz at q = (0, 1, 0) | 2.1", "32.5 | 2.75i THz at q = (0, 1, 0) | 1.1"]}, "path_PBEsol_strain_percent_and_stress_GPa": "0.0 0.0; 1.0 0.85; 2.5 2.2; 5.0 4.64; 7.5 7.27; 10.0 10.0; 12.5 12.9; 15.0 15.8; 17.5 18.6; 20.0 21.4; 22.5 24.0; 25.0 26.3; 27.5 28.2; 30.0 29.4; 32.5 29.9; 35.0 29.7; 37.5 27.2", "path_RPBE_strain_percent_and_stress_GPa": "0.0 -0.01; 1.0 0.88; 2.5 2.26; 5.0 4.71; 7.5 7.3; 10.0 10.0; 12.5 12.7; 15.0 15.5; 17.5 18.1; 20.0 20.6; 22.5 22.9; 25.0 25.0; 27.5 26.8; 30.0 28.1; 32.5 28.8; 35.0 29.1; 37.5 28.8; 40.0 27.1", "at_the_highest_stress_r2SCAN": {"space_group": "I-4m2 (119)", "stresses_xx_yy_zz_yz_xz_xy_GPa_tension_positive": [0.0, 0.0, 34.6, 0.0, 0.0, 0.0], "bonds_in_the_cell_with_their_lengths_unstrained_and_here_ang": ["4 Al–P: 2.37 to 2.62"], "structure": {"cell_ang": [[2.573, 2.573, 0.0], [0.0, 2.573, 3.763], [2.573, 0.0, 3.763]], "atoms_ang": ["Al 0.000 0.000 0.000", "P 1.287 1.287 1.882"]}}, "gaps_there_on_HSE06's_mesh_eV": {"HSE06": 0.0, "r2SCAN": 0.0}, "notes_on_the_results": {"doubts": ["HSE06's estimate is rough, since on its coarser k-mesh the same estimate of r²SCAN's own stress is 7% off."]}, "run_times": ["r²SCAN relaxation of the crystal, in VASP (2 atoms): 135 s on 16 vCPUs (AMD EPYC).", "r²SCAN relaxations along the path, in VASP (2 atoms): 817 s on 16 vCPUs (AMD EPYC).", "r²SCAN single point at the peak, and a trial of moments, in VASP (2 atoms): 150 s on 16 vCPUs (AMD EPYC).", "HSE06 single point at the peak, in VASP (2 atoms): 188 s on 32 vCPUs (AMD EPYC).", "r²SCAN single point at the peak, in VASP (2 atoms): 11 s on 16 vCPUs (AMD EPYC).", "r²SCAN phonons and stiffness of the unstrained crystal, in VASP (32 atoms): 1,098 s on 32 vCPUs (AMD EPYC).", "r²SCAN phonons and stiffness of the strained crystal, in VASP, 4 runs (32 atoms): 914 to 1,443 s each on 32 vCPUs (AMD EPYC, Intel Xeon).", "PBEsol relaxation of the crystal, in VASP (2 atoms): 14 s on 16 vCPUs (Intel Xeon).", "PBEsol relaxations along the path, in VASP (2 atoms): 253 s on 16 vCPUs (AMD EPYC).", "RPBE relaxation of the crystal, in VASP (2 atoms): 14 s on 16 vCPUs (Intel Xeon).", "RPBE relaxations along the path, in VASP (2 atoms): 238 s on 16 vCPUs (Intel Xeon)."]}